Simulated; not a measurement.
{"property": "how strain changes a point defect's energies", "host": "bixbyite In2O3", "formula": "In2O3", "defect": "Y on a site of In", "symbol": "Y_In", "method": "Plane-wave PAW DFT, in a supercell of 160 sites with one k-point away from Γ, Gaussian smearing of 0.01 eV and no symmetry, at 0 K and without vibrations, dispersion or spin–orbit coupling. Each charge starts from its own lowest site, structure and spin, which a search of many sites, rebonded shapes and random moves had found in r²SCAN and HSE06, without strain. HSE06 relaxed the atoms to 0.005 eV/Å without strain, and to 0.01 at each strain of the series. DD-r²SCAN, r²SCAN and HSEsol each moved the atoms again, without strain. Each method has its own lattice and elastic constants, and its cutoff's middle is 510 eV in HSE06, 570 eV in DD-r²SCAN, 570 eV in r²SCAN and 570 eV in HSEsol. DD-r²SCAN is a dielectric-dependent global hybrid on r²SCAN, whose 23.2% of exact exchange is the inverse of r²SCAN's optical permittivity. Each relaxed cell was searched for lower electronic states, with an open shell's net spin held. A strained one starts from the unstrained structure and magnetic order, so another form may come lower under strain. Dipoles come from the stress less the perfect supercell's, averaged over the defect's own symmetry. Charged formation energies have Kumagai and Oba's correction, with r²SCAN's static permittivity and its slope in the strain. Their dipoles take the band edge's own slope, in place of the program's estimated offset.", "known_error": "Against measurements, and as a share of their mean size, HSE06 missed the volumes of 12 dopants in Si, Ge, GaAs and diamond by 20% on average, the pressure shifts of 16 levels in Si, Ge, GaAs and InP by 19%, and the traceless dipoles of 6 defects in Si and diamond by 26%, with every clear sign right. Most of those levels' shifts are largely the band's own. No other host was checked, and so no oxide or nitride.", "definitions": "Strain and stress are positive in tension. The conventional cell's a lies along x and its b in the plane of x and y, and tensors are listed as xx, yy, zz, yz, xz and xy. The elastic dipole is minus the formation energy's slope in the strain, with the atoms' chemical potentials fixed. The relaxation volume is that energy's slope in the pressure, where 1 Å³ is 6.24 meV/GPa. It's the crystal's change of volume at a fixed number of sites. An atom's listed neighbours are only its nearest, and may leave out bonds that are over about a tenth longer. A charged defect's values depend on where its electrons go, and have the Fermi level tied to the valence band's top unless they name the conduction band. Where a strain splits either edge, dipoles and slopes take its mean, while the series takes the highest valence state and the lowest conduction one. Under biaxial strain the crystal is a film on the named plane with a free face, and under uniaxial stress a bar along the named direction with free sides, both by linear elasticity. Planes or directions that are alike in HSE06 are listed apart where another method tells them apart. They may be alike only by chance. Otherwise that method's state has less symmetry, or a slight distortion was averaged away in HSE06, and then which of them is singled out is arbitrary. Slopes are for the printed orientation under each equivalent plane or direction. The series takes at each sign the one that lowers the energy most, as if the defect could turn. Each charge is oriented and turned by itself, so the difference of two charges' printed slopes needn't be a level's. The values hold only for the printed form and its copies under the host's symmetry. Any form on an unlike site or along an unlike bond wasn't strained, though it can lie close in energy and have slopes of the other sign.", "notes": ["All the methods share a supercell and k-point that needn't have the host's symmetry. Where an unpaired electron has nearly equal orbitals to choose from, that can pick one or turn the dipole.", "r²SCAN has no value for the charge +1, since a carrier spread over the supercell."], "host_crystal": {"space_group": "Ia-3", "a_b_c_Å": {"HSE06": [10.139, 10.139, 10.139], "DD-r²SCAN": [10.079, 10.079, 10.079], "r²SCAN": [10.157, 10.157, 10.157], "HSEsol": [10.058, 10.058, 10.058]}, "volume_per_atom_Å3": {"HSE06": 13.03, "DD-r²SCAN": 12.8, "r²SCAN": 13.1, "HSEsol": 12.72}, "bulk_modulus_GPa": {"HSE06": 171, "DD-r²SCAN": 186, "r²SCAN": 169, "HSEsol": 183}, "elastic_constants_in_HSE06_GPa": {"C11": 260, "C12": 127, "C44": 67}, "band_gap_eV": {"HSE06": 2.64, "DD-r²SCAN": 3.67, "r²SCAN": 1.67, "HSEsol": 2.68}, "gap_under_pressure_meV_per_GPa": {"HSE06": 37.1, "DD-r²SCAN": 35.6, "r²SCAN": 33.7, "HSEsol": 34.7}, "dipole_to_add_per_unit_charge_for_the_conduction_band_in_HSE06_eV": [6.3, 6.3, 6.3, 0.0, 0.0, 0.0]}, "states": [{"charge": 1, "net_spin_μB": 1, "structure_in_HSE06": {"point_group_within_0.04_Å": "2", "in_words": "One Y has 6 O at 2.19 to 2.30 Å, and lies on a site of In, which in the perfect crystal has 6 neighbours at a mean 2.19 Å. The largest moments, in μB, are 0.44 on O and 0.44 on O.", "nearest_atoms_Å": ["Y 0.00 0.00 0.00", "O -1.00 -1.58 -1.15", "O 1.00 -1.58 1.15", "O -1.36 0.84 1.59", "O 1.36 0.84 -1.59", "O -1.50 1.22 -1.25", "O 1.50 1.22 1.25", "O 0.82 3.47 -0.93", "O -0.82 3.47 0.93"]}, "Bader_charges_and_volumes_in_HSE06": "Y +2.26 e and 12.4 Å³; the perfect host's In +1.97 e and 12.1 Å³; the perfect host's O -1.32 e and 13.6 Å³", "elastic_dipole_eV": {"HSE06": [4.7, 9.6, 5.1, 0.0, 2.8, 0.0], "DD-r²SCAN": [6.5, 10.7, 7.0, 0.3, 2.3, -0.3], "HSEsol": [5.0, 10.0, 5.3, 0.0, 2.9, 0.0]}, "relaxation_volume_Å3": {"HSE06": 6.1, "DD-r²SCAN": 7.0, "HSEsol": 5.9}, "relaxation_volume_with_the_Fermi_level_at_the_conduction_band_Å3": {"HSE06": 12.0, "DD-r²SCAN": 12.7, "HSEsol": 11.5}, "slopes_of_the_formation_energy": {"meV_per_%_of_biaxial_strain": {"(0 0 1)": {"HSE06": -94, "DD-r²SCAN": -102, "HSEsol": -96}, "(0 1 0)": {"HSE06": -4, "DD-r²SCAN": -27, "HSEsol": -2}, "(1 0 0)": {"HSE06": -101, "DD-r²SCAN": -112, "HSEsol": -102}}, "meV_per_%_of_strain_under_uniaxial_stress": {"[1 1 0]": {"HSE06": -32, "DD-r²SCAN": -31, "HSEsol": -33}, "[1 -1 0]": {"HSE06": -32, "DD-r²SCAN": -39, "HSEsol": -33}, "[1 0 -1]": {"HSE06": 35, "DD-r²SCAN": 21, "HSEsol": 38}, "[1 0 1]": {"HSE06": -38, "DD-r²SCAN": -40, "HSEsol": -39}, "[0 1 -1]": {"HSE06": -34, "DD-r²SCAN": -35, "HSEsol": -35}, "[0 1 1]": {"HSE06": -34, "DD-r²SCAN": -42, "HSEsol": -35}}}}, {"charge": 0, "net_spin_μB": 0, "structure_in_HSE06": {"point_group_within_0.1_Å": "2", "in_words": "One Y has 6 O at 2.20 to 2.29 Å, and lies on a site of In, which in the perfect crystal has 6 neighbours at a mean 2.19 Å.", "nearest_atoms_Å": ["Y 0.00 0.00 0.00", "O -1.00 -1.58 -1.15", "O 1.00 -1.58 1.15", "O -1.36 0.81 1.60", "O 1.36 0.81 -1.60", "O -1.48 1.24 -1.24", "O 1.48 1.24 1.24"]}, "Bader_charges_and_volumes_in_HSE06": "Y +2.26 e and 12.4 Å³", "elastic_dipole_eV": {"HSE06": [4.6, 5.2, 5.0, 0.0, 1.3, 0.0], "DD-r²SCAN": [5.3, 6.0, 5.7, 0.0, 1.3, 0.0], "r²SCAN": [4.5, 5.2, 5.0, 0.0, 1.3, 0.0], "HSEsol": [4.8, 5.5, 5.2, 0.0, 1.3, 0.0]}, "relaxation_volume_Å3": {"HSE06": 4.6, "DD-r²SCAN": 4.9, "r²SCAN": 4.6, "HSEsol": 4.5}, "slopes_of_the_formation_energy": {"meV_per_%_of_biaxial_strain": {"(0 0 1)": {"HSE06": -48, "DD-r²SCAN": -55, "r²SCAN": -47, "HSEsol": -50}, "(0 1 0)": {"HSE06": -45, "DD-r²SCAN": -50, "r²SCAN": -44, "HSEsol": -45}, "(1 0 0)": {"HSE06": -57, "DD-r²SCAN": -63, "r²SCAN": -56, "HSEsol": -58}}, "meV_per_%_of_strain_under_uniaxial_stress": {"[1 1 0], [1 -1 0]": {"HSE06": -16, "DD-r²SCAN": -19, "r²SCAN": -16, "HSEsol": -17}, "[1 0 -1]": {"HSE06": 2, "DD-r²SCAN": 0, "r²SCAN": 2, "HSEsol": 1}, "[1 0 1]": {"HSE06": -32, "DD-r²SCAN": -35, "r²SCAN": -32, "HSEsol": -32}, "[0 1 -1], [0 1 1]": {"HSE06": -19, "DD-r²SCAN": -22, "r²SCAN": -19, "HSEsol": -20}}}}], "levels": [{"transition": "(+1/0)", "above_the_valence_band_eV": {"HSE06": 0.16, "DD-r²SCAN": 0.58, "HSEsol": 0.09}, "growth_of_its_distance_from_the_valence_band_meV_per_GPa": {"HSE06": -9, "DD-r²SCAN": -13, "HSEsol": -9}, "growth_of_its_distance_from_the_conduction_band_meV_per_GPa": {"HSE06": 46, "DD-r²SCAN": 49, "HSEsol": 43}}], "agreement_of_the_methods": "Each of the defect's volumes and slopes has 3 to 4 methods. Of the 20 that aren't close to zero, they agree on every sign, and their range is a median 12% of the largest size. They agree on the order of the charges' volumes.", "series_in_HSE06": {"hydrostatic_pressure": {"volume_change_%": [-1.5, 0.0, 1.5], "pressure_GPa": [2.66, 0.0, -2.47], "band_gap_eV": [2.734, 2.637, 2.543], "charge_+1": {"change_in_formation_energy_meV": [98, 0, -94], "the_same_at_the_conduction_band_meV": [194, 0, -189], "mean_distance_from_Y_to_its_6_nearest_O_Å": [2.239, 2.249, 2.259]}, "charge_0": {"change_in_formation_energy_meV": [75, 0, -72], "mean_distance_from_Y_to_its_6_nearest_O_Å": [2.236, 2.246, 2.256]}, "(+1/0)_above_the_valence_band_eV": [0.136, 0.159, 0.181]}, "biaxial_strain_on_(0 0 1)_unless_another_is_named": {"strain_%": [-2.0, -1.0, 0.0, 1.0, 2.0], "stress_GPa": [-5.54, -2.7, 0.0, 2.56, 4.99], "volume_change_per_unit_strain": 1.02, "band_gap_eV": [2.72, 2.685, 2.637, 2.558, 2.467], "rise_of_the_valence_top_beyond_its_mean_slope_meV": [38, 15, 0, 13, 33], "charge_+1": {"plane": ["(0 1 0)", "(0 1 0)", null, "(1 0 0)", "(1 0 0)"], "change_in_formation_energy_meV": [30, 15, 0, -91, -179], "the_same_at_the_conduction_band_meV": [112, 62, 0, -170, -350], "mean_distance_from_Y_to_its_6_nearest_O_Å": [2.235, 2.242, 2.249, 2.256, 2.262]}, "charge_0": {"plane": ["(0 1 0)", "(0 1 0)", null, "(1 0 0)", "(1 0 0)"], "change_in_formation_energy_meV": [86, 44, 0, -57, -116], "mean_distance_from_Y_to_its_6_nearest_O_Å": [2.232, 2.239, 2.246, 2.252, 2.259]}, "(+1/0)_above_the_valence_band_eV": [0.215, 0.188, 0.159, 0.192, 0.222]}, "uniaxial_stress_along_[1 1 0]_unless_another_is_named": {"strain_%": [-1.0, 0.0, 1.0], "stress_GPa": [-1.81, 0.0, 1.74], "volume_change_per_unit_strain": 0.35, "band_gap_eV": [2.654, 2.637, 2.612], "rise_of_the_valence_top_beyond_its_mean_slope_meV": [5, 0, 3], "charge_+1": {"direction": ["[1 0 -1]", null, "[1 0 1]"], "change_in_formation_energy_meV": [-31, 0, -34], "the_same_at_the_conduction_band_meV": [-14, 0, -60], "mean_distance_from_Y_to_its_6_nearest_O_Å": [2.248, 2.249, 2.253]}, "charge_0": {"direction": ["[1 0 -1]", null, "[1 0 1]"], "change_in_formation_energy_meV": [-1, 0, -32], "mean_distance_from_Y_to_its_6_nearest_O_Å": [2.244, 2.246, 2.249]}, "(+1/0)_above_the_valence_band_eV": [0.188, 0.159, 0.161]}}, "run_times": ["HSE06 relaxation and search for lower states of the perfect supercell, in the DFT code (160 atoms): 33 s on one H200.", "HSE06 relaxation and search for lower states, in the DFT code, 2 runs (160 atoms): 951 to 1,434 s each on 16 vCPUs (AMD EPYC).", "HSE06 relaxations and searches for lower states under strain of the perfect supercell, in the DFT code (160 atoms): 53 s on one H100.", "HSE06 relaxations and searches for lower states under strain of the perfect supercell, in the DFT code, 4 runs (160 atoms): 63 to 111 s each on one H200.", "HSE06 relaxations and searches for lower states under strain, in the DFT code, 2 runs (160 atoms): 9,016 to 14,085 s each on 16 vCPUs (AMD EPYC, Intel Xeon).", "DD-r²SCAN relaxation and search for lower states of the perfect supercell, in the DFT code (160 atoms): 50 s on one H100.", "DD-r²SCAN relaxation and search for lower states, in the DFT code, 2 runs (160 atoms): 1,321 to 3,962 s each on 16 vCPUs (AMD EPYC).", "r²SCAN relaxation and search for lower states of the perfect supercell, in the DFT code (160 atoms): 91 s on 16 vCPUs (AMD EPYC).", "r²SCAN relaxation and search for lower states, in the DFT code, 2 runs (160 atoms): 207 to 404 s each on 16 vCPUs (Intel Xeon).", "HSEsol relaxation and search for lower states of the perfect supercell, in the DFT code (160 atoms): 105 s on one H200.", "HSEsol relaxation and search for lower states, in the DFT code, 2 runs (160 atoms): 49 to 68 s each on one H100."]}